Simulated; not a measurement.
{"formula": "Ba2GdGaS5", "space_group": "P-1", "property": "magnetic ground state among collinear orders", "method": {"name": "r²SCAN+rVV10", "program": "dft", "known_error": "On compounds whose moments are Gd's in our tests, it told rightly whether a magnet has a net moment or is an antiferromagnet in 74 of 88, and gave a net moment to 14 of the 68 antiferromagnets. Its competing phases and elements may have used any of our builds. Put on one zero, their energies agreed within 0.13 meV per atom in nine of ten, but about one magnetic run in fifty ended in another state."}, "notes": ["The moments are spins alone, and a site's is that within a sphere whose radius is about 0.4 of its atom's shortest bond.", "The gap in r²SCAN+rVV10 is typically 20 to 30% too narrow, by our tests."], "caution": "Some of these results are doubtful; see the notes after them.", "values": {"magnetic_order": "antiferromagnetic", "kind_of_order_is_decided_in_this_method": true, "net_moment_μB_per_formula_unit": 0.0, "site_moments_μB": {"Gd": [6.96, -6.96]}, "list_of_orders": [{"order": "spins opposed in all of the Gd–Gd pairs at 3.91 Å, all at 4.52 Å, all at 6.91 Å and none at 8.97 Å", "energy_meV_per_magnetic_atom": -0.6}, {"order": "the ground state's order (spins opposed in all of the Gd–Gd pairs at 3.91 Å, all at 4.52 Å, all at 6.91 Å and all at 8.97 Å)", "energy_meV_per_magnetic_atom": -0.6}, {"order": "spins opposed in all of the Gd–Gd pairs at 3.91 Å, all at 4.52 Å, none at 6.91 Å and all at 8.97 Å", "energy_meV_per_magnetic_atom": -0.6}, {"order": "spins opposed in all of the Gd–Gd pairs at 3.91 Å, all at 4.52 Å, none at 6.91 Å and none at 8.97 Å", "energy_meV_per_magnetic_atom": -0.6}, {"order": "parallel spins", "energy_meV_per_magnetic_atom": 0}]}, "structure": {"cell": {"a": 7.049, "b": 8.428, "c": 9.091, "alpha": 103.73, "beta": 103.11, "gamma": 107.6}, "sites": [["Ba", "2i", 0.1311, 0.4757, 0.2898], ["Ba", "2i", 0.1671, 0.9921, 0.2976], ["Gd", "2i", 0.4961, 0.23, 0.9972], ["Ga", "2i", 0.304, 0.3707, 0.6871], ["S", "2i", -0.0059, 0.242, 0.4945], ["S", "2i", 0.2068, 0.911, 0.9468], ["S", "2i", 0.2122, 0.4066, 0.9217], ["S", "2i", 0.4809, 0.6459, 0.6876], ["S", "2i", 0.4879, 0.1903, 0.6843]], "relaxed_in": "r²SCAN+rVV10", "starting_structure": "a guess, made by putting other elements into another crystal's structure, and relaxing or resizing it with learned potentials"}, "ground_state": {"method": "r²SCAN+rVV10", "program": "dft", "energy_above_hull_meV_per_atom": 0}, "notes_on_the_results": {"notes": ["By their coarse meshes of k-points, the list's energies can be several meV off.", "The lowest orders that were compared lie within 1 meV per magnetic atom of each other, so in this method the crystal would order only below about 10 K, if at all, unless other pairs of spins couple more strongly.", "Spins are opposed in all of the Gd–Gd pairs at 3.91 Å and in all at 4.52 Å. The spins form alternating (010) layers, 3.5 to 4.1 Å apart.", "This is the lowest state found from 16 collinear starts. The list's distances and energies, per Gd, are from rougher runs with fewer k-points, on the structure relaxed from parallel spins. With the full k-points, and relaxed only where that promised a gain, this state lies 0.6 meV per Gd below parallel spins. Relaxing this order promised next to no gain, so its structure is the one to which the parallel start relaxed. The list leaves out further states, from −0.4 up."]}}